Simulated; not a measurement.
{"formula": "Ni3C", "space_group": "P6_322", "property": "plasma frequency and Fermi velocity", "method": {"name": "r²SCAN", "program": "The DFT code and BoltzTraP2 26.3.1", "known_error": "In our tests on 28 metals, its plasma frequencies missed the measured ones by 13% in the median and were mostly too high, most of all in the magnets Fe and FeSn, at 1.7 and 2.6 times the measured."}, "notes": ["BoltzTraP2 interpolated the bands from 216 irreducible k-points. The sums over the Fermi surface are at 300 K, without spin–orbit coupling. The plasma frequency is Drude's, unscreened. All electrons are taken to have one mean free path λ, which isn't calculated. Correlations that make electrons heavier are left out."], "structure": {"cell": {"a": 4.538, "c": 4.285}, "sites": [["Ni", "6g", 0.324, 0, 0], ["C", "2c", "1/3", "2/3", 0.25]], "relaxed_in": "r²SCAN", "starting_structure": "a guess, made by putting other elements into another crystal's structure, and relaxing or resizing it with learned potentials"}, "values": {"plasma_frequency_eV": 4.32, "rms_fermi_velocity_1e5_m_per_s": 3.41, "resistivity_times_mean_free_path_1e-16_ohm_m2": 9.35, "lowest_plasma_frequency_eV": 3.96, "highest_plasma_frequency_eV": 4.95, "resistivity_times_mean_free_path_along_best_axis_1e-16_ohm_m2": 7.12, "resistivity_times_mean_free_path_along_worst_axis_1e-16_ohm_m2": 11.1}, "ground_state": {"method": "r²SCAN", "program": "dft", "energy_above_hull_meV_per_atom": 78, "magnetic_order": "none"}, "notes_on_the_results": {"notes": ["The plasma frequency is 3.96 eV in the ab plane and 4.95 along c, with a root mean square of 4.32. On their own k-mesh, these sums have 0.59 states per eV and atom at the Fermi level.", "The resistivity times λ is 11.1 × 10⁻¹⁶ Ω m² in the ab plane and 7.12 along c, with a harmonic mean of 9.35."]}, "run_times": {"this_property": ["r²SCAN single point with band energies, 3 runs (8 atoms, 9×9×9 k-mesh): from 16 s (bands at 84 k-points) to 35 s (bands at 320 k-points) on 4 vCPUs (AMD EPYC), summing to 77 s.", "BoltzTraP2, band interpolation and Boltzmann transport, 2 runs (8 atoms, 5 bands): 4 s (84 irreducible k-points) and 4 s (216 irreducible k-points) on 4 vCPUs (Intel Xeon).", "Together these used 5.7 vCPU-minutes."]}}